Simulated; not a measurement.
{"material": "R-3m Ba₂PCl(10-14) on F-43m CdTe(100)", "family": "junctions of semiconductors and insulators", "design": {"substrate": "CdTe", "film": "Ba2PCl", "fit": 1}, "method": "One abrupt interface between two stoichiometric slabs in vacuum, at 0 K, with the film strained to the substrate. Indices are on the axes of each space group's standard setting. Each crystal was relaxed beforehand in r²SCAN+rVV10 in VASP. The learned potential PET-MAD ranked its faces and endings, and with D3 chose the arrangement, and but for magnetic metals and some other magnets set the film's thinning and inner displacements and each slab's far face, which DFT holds as they are. r²SCAN+rVV10 in our DFT code (PAW, 480 eV, dipole correction) relaxed up to 6 Å on each side of the interface, and the same atoms of each slab alone, for up to three pairs of endings. The values are those of the pair with the highest work of separation less the cost of its two cuts, which is the potential's less what the bare slabs gain in DFT. Band edges are those of the unstrained bulk crystals in HSE06, plus any spin–orbit shift from r²SCAN in VASP, lined up by the atoms' potentials in each slab's middle, and followed to the interface along any field there.", "check_against_measurements": {"summary": "The valence offsets were compared with published measurements on 103 pairs, whatever face was measured, and the conduction offsets on 40, many of them derived from measured gaps. They were 0.91 and 0.93 eV off (root mean square). Half of the valence offsets were within 0.38 eV, but 19 missed by over 1 eV, and the worst by 3.9 eV. Sorted afterwards, those with a face that is said to be made neutral by a partly filled plane, or with a warning of a field, did no better than predicting no change, and those with a gap of over 6 eV were about 1.2 eV off. The work and the dipole are unchecked. About a fifth of the library was added after this comparison: most of its magnets, ordered alloys and semimetals, every crystal of over 24 atoms, and those with Pr, Nd or a noble gas.", "properties": {"valence offset": {"bar": "missed, with a mean error in a change of 0.92 eV, against a bar of 0.35 and 1.76 for predicting no change", "least_change_taken_as_resolved": "0.95 eV"}, "conduction offset": {"bar": "missed, with a mean error in a change of 0.70 eV, against a bar of 0.35 and 1.42 for predicting no change", "least_change_taken_as_resolved": "0.95 eV"}}}, "known_limit": "Our DFT code often warns that a k-mesh, which is shifted off Γ, lacks the crystal's symmetry. For 107 bulk crystals with that warning, the HSE06 gaps were within 0.1 eV of VASP's. Its effect on the slabs is untested.", "warnings": ["Nothing tests how far the two crystals would react in time, or whether this interface could be grown. Other faces, endings or oxygen contents can give very different values."], "caution": "Some of these results are doubtful; see the notes after them.", "substrate": {"formula": "CdTe", "space_group": "F-43m", "lattice_lengths_A": [6.527, 6.527, 6.527], "face": "(100)", "cells_in_the_ending": 2, "outer_planes_before_relaxing": "Cd, Te₂ at 1.6 Å", "on_the_relaxed_bare_face": "each element's outermost atom lies at a depth of 0.0 Å for Cd and 0.0 Å for Te", "hse06_gap_eV": 1.29, "r2scan_rvv10_gap_without_spin_orbit_coupling_eV": 1.17, "spin_orbit_coupling_included": true, "bare_ionisation_energy_eV": 5.3, "bare_electron_affinity_eV": 4.01}, "film": {"formula": "Ba2PCl", "space_group": "R-3m", "lattice_lengths_A": [4.645, 4.645, 22.327], "face": "(10-14)", "cells_in_the_ending": 1, "outer_planes_before_relaxing": "Ba₂PCl, Ba₂PCl at 3.4 Å", "on_the_relaxed_bare_face": "each element's outermost atom lies at a depth of 0.0 Å for Ba, 0.1 Å for Cl and 0.1 Å for P", "note": "The lattice lengths are the unstrained crystal's, and the bare levels the strained film's.", "hse06_gap_eV": 1.82, "r2scan_rvv10_gap_without_spin_orbit_coupling_eV": 1.33, "spin_orbit_coupling_included": true, "bare_ionisation_energy_eV": 3.65, "bare_electron_affinity_eV": 1.84}, "fit": "2 cells of Ba₂PCl(10-14) on 4 of CdTe(100), with [1-210] along [01-1], in 85.2 Å² and 112 atoms; the film is strained by +0.6% and −0.6% in the plane and +0.2% along its normal", "values": {"valence_offset_eV": -0.41, "conduction_offset_eV": 0.12, "work_of_separation_J_per_m2": 0.83, "shortest_distance_across_A": 2.55, "interface_dipole_eV": -2.06, "alignment": "between types I and II, as the two conduction edges are nearly level"}, "standard_errors": {}, "definitions": {"valence_offset_eV": "The film's valence edge less the substrate's.", "conduction_offset_eV": "The film's conduction edge less the substrate's.", "work_of_separation_J_per_m2": "The energy to part the interface into two relaxed slabs, with the film still strained.", "shortest_distance_across_A": "The shortest distance between an atom of the substrate and one of the film.", "interface_dipole_eV": "How far joining raises the film's levels against the substrate's, from where a common vacuum level puts them."}, "search": ["the learned potential PET-MAD, with D3's dispersion, relaxed 32 placings of 2 pairs of endings, and has a work of separation of 0.83 J/m² for this one", "CdTe(100) is made neutral by a partly filled outer plane, and ends, before relaxing and in 2 cells of its face, in Cd, Te₂ at 1.6 Å", "Ba₂PCl ends, before relaxing and in one cell of its face, in Ba₂PCl, Ba₂PCl at 3.4 Å"], "other_endings": ["in the same DFT with CdTe ending in Te, Cd₂ at 1.6 Å, which ranks 0.22 J/m² behind: valence offset +0.75 eV, conduction offset +1.27 eV, dipole −1.88 eV and work of separation 0.86 J/m², with a bare ionisation energy of 6.28 eV for CdTe and P–Te nearest across (its joined cell's furthest atom, of Cl, moved 2.52 Å; less sure, for a rearranged joined cell and the start of a reaction or of mixing)"], "bonding": "shortest distance across 2.55 Å (P–Cd, the film's atom first); contacts within 1.17 times their covalent radii and 0.7 Å of both atoms' shortest: P–Cd 2.3 per nm² at 2.55–2.56 Å, Ba–Te 4.7 per nm² at 3.36–3.46 Å", "structure": {"cell_A": [[0.0, 9.23, 0.0], [-9.23, 0.0, 0.0], [0.0, 0.0, 56.0]], "symbols": "Cd Te Te Cd Cd Te Te Cd Cd Te Te Cd Cd Te Te Cd Cd Te Te Cd Cd Te Te Cd Cd Te Te Cd Cd Te Te Cd Cd Te Te Cd Cd Te Te Cd Cd Te Te Cd Cd Te Te Cd Cd Te Te Cd Cd Te Te Cd Ba P Cl Ba Ba P Cl Ba Ba P Cl Ba Ba P Cl Ba Ba P Cl Ba Ba P Cl Ba Ba P Cl Ba Ba P Cl Ba Ba P Cl Ba Ba P Cl Ba Ba P Cl Ba Ba P Cl Ba Ba P Cl Ba Ba P Cl Ba", "substrate_atoms": 56, "positions_from_the_learned_potential_A": [[-6.93, 2.3, 6.62], [-0.32, 2.31, 6.65], [-8.91, 6.92, 6.65], [-4.61, 4.62, 8.33], [-9.23, 4.62, 8.33], [-6.92, 4.6, 9.98], [-2.31, 4.63, 9.98], [-2.31, 6.92, 11.6], [-2.31, 2.31, 11.6], [0.0, 2.31, 13.23], [-0.0, 6.92, 13.23], [-0.0, 0.0, 14.87], [0.0, 4.62, 14.87], [-6.92, 4.62, 16.5], [-2.31, 4.62, 16.5], [-2.31, 6.92, 18.13], [-2.31, 2.31, 18.13], [-0.0, 2.31, 19.76], [-0.0, 6.92, 19.76], [-0.0, 0.0, 21.39], [0.0, 4.62, 21.39], [-6.93, 4.62, 22.98], [-2.31, 4.63, 23.05], [-6.95, 2.31, 24.57], [-6.94, 6.93, 24.58], [-9.15, 2.24, 26.34], [-9.16, 7.04, 26.33], [-7.98, 4.64, 27.32], [-2.31, 6.92, 6.62], [-4.94, 6.93, 6.65], [-4.3, 2.31, 6.65], [-9.23, 0.0, 8.33], [-4.62, 0.0, 8.33], [-2.31, 9.22, 9.98], [-6.92, 0.01, 9.98], [-6.92, 2.31, 11.6], [-6.92, 6.92, 11.6], [-4.62, 6.92, 13.23], [-4.62, 2.31, 13.23], [-4.62, 4.62, 14.87], [-4.62, 0.0, 14.87], [-2.31, 0.0, 16.5], [-6.92, 0.0, 16.5], [-6.92, 2.31, 18.13], [-6.92, 6.92, 18.13], [-4.62, 6.92, 19.76], [-4.62, 2.31, 19.76], [-4.62, 4.62, 21.39], [-4.62, 0.0, 21.39], [-2.3, 0.02, 23.05], [-6.92, 0.01, 22.98], [-2.27, 6.94, 24.71], [-2.27, 2.32, 24.71], [-4.68, 6.87, 26.28], [-4.68, 2.42, 26.27], [-5.85, 0.03, 27.29], [-4.51, 6.96, 49.38], [-2.5, 0.04, 49.26], [-7.01, 0.05, 49.28], [-0.31, 6.97, 49.2], [-2.28, 0.04, 46.16], [-0.13, 6.97, 46.08], [-4.74, 6.97, 46.12], [-7.21, 4.66, 45.97], [-9.16, 6.95, 42.9], [-7.01, 0.05, 42.8], [-2.4, 0.05, 42.81], [-4.86, 7.0, 42.7], [-6.8, 0.03, 39.63], [-4.65, 6.98, 39.53], [-0.03, 6.98, 39.54], [-2.5, 4.69, 39.43], [-4.43, 6.95, 36.36], [-2.28, 0.05, 36.26], [-6.9, 0.05, 36.26], [-0.13, 7.0, 36.16], [-2.11, 0.05, 33.11], [-9.16, 7.01, 33.0], [-4.58, 6.92, 32.97], [-7.09, 4.66, 32.83], [-9.14, 7.08, 29.78], [-6.7, 0.04, 29.71], [-2.41, 0.04, 29.92], [-4.71, 6.83, 29.63], [-4.51, 2.35, 49.38], [-2.5, 4.66, 49.26], [-7.01, 4.67, 49.28], [-0.31, 2.35, 49.2], [-2.28, 4.66, 46.16], [-0.13, 2.36, 46.08], [-4.74, 2.36, 46.12], [-7.21, 0.05, 45.97], [-9.16, 2.34, 42.9], [-7.01, 4.67, 42.8], [-2.4, 4.67, 42.81], [-4.86, 2.38, 42.7], [-6.8, 4.65, 39.63], [-4.65, 2.36, 39.53], [-0.03, 2.36, 39.54], [-2.5, 0.07, 39.43], [-4.43, 2.34, 36.36], [-2.28, 4.67, 36.26], [-6.9, 4.67, 36.26], [-0.13, 2.38, 36.16], [-2.07, 4.67, 33.11], [-9.16, 2.33, 33.0], [-4.59, 2.41, 32.96], [-7.0, 0.05, 32.85], [-9.14, 2.23, 29.79], [-7.04, 4.65, 29.69], [-2.33, 4.66, 29.92], [-4.71, 2.47, 29.62]], "relaxed_positions_A": [[-6.93, 2.3, 6.62], [-0.32, 2.31, 6.65], [-8.91, 6.92, 6.65], [-4.61, 4.62, 8.33], [-9.23, 4.62, 8.33], [-6.92, 4.6, 9.98], [-2.31, 4.63, 9.98], [-2.31, 6.92, 11.6], [-2.31, 2.31, 11.6], [0.0, 2.31, 13.23], [0.0, 6.92, 13.23], [0.0, 0.0, 14.87], [0.0, 4.62, 14.87], [-6.92, 4.62, 16.5], [-2.31, 4.62, 16.5], [-2.31, 6.92, 18.13], [-2.31, 2.31, 18.13], [0.0, 2.31, 19.76], [0.0, 6.92, 19.76], [0.0, 0.0, 21.39], [0.0, 4.62, 21.39], [-6.93, 4.62, 22.98], [-2.31, 4.62, 23.06], [-6.94, 2.32, 24.57], [-6.95, 6.93, 24.57], [-9.14, 2.24, 26.34], [-9.15, 7.02, 26.34], [-7.9, 4.64, 27.33], [-2.31, 6.92, 6.62], [-4.94, 6.93, 6.65], [-4.3, 2.31, 6.65], [-9.23, 0.0, 8.33], [-4.62, 0.0, 8.33], [-2.31, 9.22, 9.98], [-6.92, 0.01, 9.98], [-6.92, 2.31, 11.6], [-6.92, 6.92, 11.6], [-4.62, 6.92, 13.23], [-4.62, 2.31, 13.23], [-4.62, 4.62, 14.87], [-4.62, 0.0, 14.87], [-2.31, 0.0, 16.5], [-6.92, 0.0, 16.5], [-6.92, 2.31, 18.13], [-6.92, 6.92, 18.13], [-4.62, 6.92, 19.76], [-4.62, 2.31, 19.76], [-4.62, 4.62, 21.39], [-4.62, 0.0, 21.39], [-2.3, 0.01, 23.05], [-6.92, 0.01, 22.98], [-2.27, 6.93, 24.71], [-2.26, 2.32, 24.72], [-4.68, 6.87, 26.27], [-4.68, 2.4, 26.27], [-5.93, 0.03, 27.29], [-4.53, 6.95, 49.4], [-2.52, 0.03, 49.27], [-7.03, 0.04, 49.29], [-0.33, 6.96, 49.22], [-2.3, 0.03, 46.17], [-0.15, 6.96, 46.09], [-4.76, 6.96, 46.13], [-7.23, 4.65, 45.98], [-9.18, 6.94, 42.91], [-7.03, 0.04, 42.82], [-2.42, 0.04, 42.82], [-4.88, 6.98, 42.71], [-6.82, 0.02, 39.64], [-4.67, 6.96, 39.54], [-0.05, 6.96, 39.55], [-2.52, 4.68, 39.44], [-4.45, 6.94, 36.37], [-2.3, 0.04, 36.27], [-6.92, 0.04, 36.28], [-0.15, 6.98, 36.17], [-2.13, 0.04, 33.13], [-9.16, 7.0, 33.0], [-4.59, 6.91, 32.96], [-7.08, 4.66, 32.86], [-9.13, 7.06, 29.79], [-6.71, 0.03, 29.73], [-2.41, 0.03, 29.95], [-4.69, 6.85, 29.63], [-4.53, 2.33, 49.4], [-2.52, 4.65, 49.27], [-7.03, 4.65, 49.29], [-0.33, 2.34, 49.22], [-2.3, 4.65, 46.17], [-0.15, 2.34, 46.09], [-4.76, 2.35, 46.13], [-7.23, 0.03, 45.98], [-9.18, 2.33, 42.91], [-7.03, 4.66, 42.82], [-2.42, 4.66, 42.82], [-4.88, 2.37, 42.71], [-6.82, 4.63, 39.64], [-4.67, 2.35, 39.54], [-0.05, 2.35, 39.55], [-2.52, 0.06, 39.44], [-4.45, 2.33, 36.37], [-2.3, 4.66, 36.27], [-6.92, 4.66, 36.28], [-0.15, 2.37, 36.17], [-2.09, 4.66, 33.12], [-9.16, 2.32, 33.01], [-4.59, 2.4, 32.96], [-7.0, 0.04, 32.89], [-9.13, 2.23, 29.8], [-7.01, 4.65, 29.72], [-2.33, 4.65, 29.95], [-4.69, 2.45, 29.62]], "largest_force_eV_per_A": 0.026}, "notes_on_the_results": {"warnings": ["CdTe's bare levels, and so the dipole, are those of its partly filled plane, and may be far from a real surface's. So may the line-up, where the crystals hardly bond.", "The joined cell has rearranged, moving an atom of Cd in CdTe by 1.5 Å, and another search could end elsewhere.", "Alone, the slab of CdTe has rearranged, moving an atom of Cd by 1.5 Å. Its bare levels are that slab's, and the work is measured against it."]}, "run_times": ["structure search with the learned potential PET-MAD and D3 (112 atoms): 218 s on 16 vCPUs (Intel Xeon).", "r²SCAN+rVV10 potentials and edges of a bulk crystal in our DFT code, 2 runs (2 to 4 atoms): 4 to 6 s each on 16 vCPUs (AMD EPYC).", "HSE06 band edges of a bulk crystal in our DFT code, 2 runs (2 to 4 atoms): 9 to 13 s each on 16 vCPUs (AMD EPYC, Intel Xeon).", "r²SCAN+rVV10 relaxation of a slab in our DFT code, 5 runs (56 to 112 atoms): 60 to 460 s each on 16 vCPUs (AMD EPYC, Intel Xeon).", "r²SCAN+rVV10 single point of a slab in our DFT code, 5 runs (56 to 112 atoms): 18 to 150 s each on 16 vCPUs (AMD EPYC)."]}